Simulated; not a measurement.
{"series": "Paramagnetic Mo on a site of a group-IV crystal, at the charge 0, with S = 1", "what_changes": "the host or the site, and with them perhaps the atom that holds the spin", "about": "These values are gathered from the members' own records, and the series may have further members that aren't given here. A pair of members is compared in the methods that have both. The methods disagree on it if two put it in opposite orders, each by more than any stated margin, and it's otherwise too close to tell if one is within that margin. Signs are counted likewise. A percentage is null where the mean size is within the margin. Agreement between methods doesn't show that they're right.", "quantities": [{"quantity": "the isotropic hyperfine coupling of ⁹⁵Mo, in MHz", "methods_and_checks": ["These are calculated by DFT in VASP, in HSE06, a dielectric-dependent PBE0, r²SCAN and PBEsol, all at HSE06's static structure, with no spin–orbit coupling. Even in the hybrids, a small isotropic part can be off by tens of per cent or more for that reason, as each record's tests on radicals show. Each cell has one k-point. For the same spin density a coupling goes as 1/S. Against measured couplings, HSE06's median error in size was 7% for nuclei other than transition-metal guests' own, which passed our check, and 39% for those, which missed it: d³ and d⁵ ions were too small, and the d⁷ and d⁸ ions of Co, Ni and Cu too large."], "members": [{"member": "Mo_C(0) in diamond", "HSE06": 46.6, "r²SCAN": 42.0}, {"member": "Mo_Ge(0) in germanium", "HSE06": 38.3, "r²SCAN": 23.2}, {"member": "Mo_Si(0) in 3C-SiC", "note": "its own record has a further note", "HSE06": 55.2, "DD-PBE0": 52.5, "r²SCAN": 49.8}, {"member": "Mo_Si(0) in 4H-SiC", "note": "on the quasi-cubic site of Si", "HSE06": 57.4, "DD-PBE0": 53.8, "r²SCAN": 49.6}, {"member": "Mo_Si(0) in silicon", "HSE06": 33.0}]}, {"quantity": "the net spin in the space that is nearer to the guest than to any other atom, in electrons", "methods_and_checks": ["These are calculated by DFT in VASP, in HSE06, a dielectric-dependent PBE0, r²SCAN and PBEsol, all at HSE06's static structure, with no spin–orbit coupling. Even in the hybrids, a small isotropic part can be off by tens of per cent or more for that reason, as each record's tests on radicals show. Each cell has one k-point. For the same spin density a coupling goes as 1/S. Against measured couplings, HSE06's median error in size was 7% for nuclei other than transition-metal guests' own, which passed our check, and 39% for those, which missed it: d³ and d⁵ ions were too small, and the d⁷ and d⁸ ions of Co, Ni and Cu too large."], "members": [{"member": "Mo_C(0) in diamond", "HSE06": 1.474, "DD-PBE0": 1.452, "r²SCAN": 1.435, "PBEsol": 1.372}, {"member": "Mo_Ge(0) in germanium", "HSE06": 1.993, "DD-PBE0": 1.799, "r²SCAN": 1.86, "PBEsol": 1.681}, {"member": "Mo_Si(0) in 3C-SiC", "note": "its own record has a further note", "HSE06": 1.574, "DD-PBE0": 1.531, "r²SCAN": 1.519, "PBEsol": 1.378}, {"member": "Mo_Si(0) in 4H-SiC", "note": "on the quasi-cubic site of Si", "HSE06": 1.571, "DD-PBE0": 1.524, "r²SCAN": 1.516, "PBEsol": 1.399}, {"member": "Mo_Si(0) in silicon", "HSE06": 1.849, "DD-PBE0": 1.695, "r²SCAN": 1.712, "PBEsol": 1.538}], "agreement": {"margin": 0.02, "all methods": {"on_each_member's_sign": {"agree": 5, "disagree": 0}, "on_each_pair's_order": {"agree": 8, "disagree": 0, "too_close_to_tell": 2}}, "DD-PBE0 against HSE06": {"on_each_member's_sign": {"agree": 5, "disagree": 0}, "on_each_pair's_order": {"agree": 9, "disagree": 0, "too_close_to_tell": 1}, "mean_difference": -0.092, "mean_absolute_difference_as_percent_of_the_mean_size": 5.4, "mean_absolute_difference_in_changes_between_members_as_percent_of_their_mean_size": 34.6}, "r²SCAN against HSE06": {"on_each_member's_sign": {"agree": 5, "disagree": 0}, "on_each_pair's_order": {"agree": 9, "disagree": 0, "too_close_to_tell": 1}, "mean_difference": -0.0838, "mean_absolute_difference_as_percent_of_the_mean_size": 5.0, "mean_absolute_difference_in_changes_between_members_as_percent_of_their_mean_size": 20.8}, "PBEsol against HSE06": {"on_each_member's_sign": {"agree": 5, "disagree": 0}, "on_each_pair's_order": {"agree": 8, "disagree": 0, "too_close_to_tell": 2}, "mean_difference": -0.219, "mean_absolute_difference_as_percent_of_the_mean_size": 12.9, "mean_absolute_difference_in_changes_between_members_as_percent_of_their_mean_size": 42.5}}}]}